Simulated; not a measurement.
{"material": "I4₁md TaP(103) on R-3m Bi₂Te₂S(0001)", "family": "metals on semiconductors and insulators", "design": {"substrate": "Bi2Te2S", "film": "TaP", "fit": 1}, "method": "One abrupt interface between two stoichiometric slabs in vacuum, at 0 K, with the film strained to the substrate. Indices are on the axes of each space group's standard setting. Each crystal was relaxed beforehand in r²SCAN+rVV10 in VASP. The learned potential PET-MAD ranked its faces and endings, and with D3 chose the arrangement, and but for magnetic metals and some other magnets set the film's thinning and inner displacements and each slab's far face, which DFT holds as they are. r²SCAN+rVV10 in our DFT code (PAW, 480 eV, dipole correction) relaxed up to 6 Å on each side of the interface, and the same atoms of each slab alone, for up to three pairs of endings. The values are those of the pair with the highest work of separation less the cost of its two cuts, which is the potential's less what the bare slabs gain in DFT. Band edges are those of the unstrained bulk crystals in HSE06, plus any spin–orbit shift, lined up by the atoms' potentials in each slab's middle, and followed to the interface along any field there. The spin–orbit shifts of Bi₂Te₂S are HSE06's own, on that build. They're how far the whole zone's edges move, against the mean potential, when the coupling is turned on.", "check_against_measurements": {"summary": "The barriers were compared with published measurements on 249 pairs, whatever face was measured and with a pair's two barriers related by its measured gap, and were 0.45 eV off for electrons and 0.53 for holes (root mean square), with the largest misses on wide gaps. Their differences between two substrates under one metal beat predicting none, though for electrons only narrowly without the gaps of over 5 eV, but those between two metals on one substrate didn't: they were 0.44 eV off against 0.38, though 70% of those measured at 0.2 eV or more had the right sign. The works were compared with those of 62 pairs, mostly from liquid drops on ceramics or glass and then raised by 28% (the median by which the solid metals' calculated surface energies exceed their liquids' measured surface tensions), and were 0.76 J/m² too high on average, most of all on nitrides, SiC and diamond, and their differences were worse than predicting none (1.04 against 0.54 J/m²). The dipole is unchecked. Where two metals' barriers were calculated to differ by 0.65 eV or more, the measured difference was typically a third of that, so a ranking of metals is the calculation's, and may not hold in real contacts. The 25 electron barriers that were calculated at 0.6 eV or less, with 1.5 eV or more for holes, were 0.5 eV too low on average. About a fifth of the library was added after this comparison: most of its magnets, ordered alloys and semimetals, every crystal of over 24 atoms, and those with Pr, Nd or a noble gas. Eleven electron barriers with those metals, seven of them Cr's, were then 0.77 eV off, or 0.43 without Cr on BN, which was 2.2 eV too low. Three more were stopped unfinished.", "properties": {"electron barrier": {"bar": "missed, with an error in a change of substrate of 0.63 eV, against a bar of 0.40 and 1.31 for predicting no change", "least_change_taken_as_resolved": "0.65 eV"}, "hole barrier": {"bar": "missed, with an error in a change of substrate of 0.80 eV, against a bar of 0.40 and 1.71 for predicting no change", "least_change_taken_as_resolved": "0.8 eV"}}, "failed": {"a barrier's change between two metals on one substrate": "an error of 0.44 eV, against a bar of 0.40 and 0.38 for predicting no change", "work of separation": "an error in a change of 1.04 J/m², against a bar of 0.45 and 0.54 for predicting no change"}}, "known_limit": "Against measurements of liquid metals on crystals with a gap, this method's works of separation did worse than predicting no change. They are those of ideal, clean faces, and can be many times the measured ones, above all on diamond, SiC and nitrides. Our DFT code often warns that a k-mesh, which is shifted off Γ, lacks the crystal's symmetry. For 107 bulk crystals with that warning, the HSE06 gaps were within 0.1 eV of VASP's. Its effect on the slabs is untested.", "warnings": ["Nothing tests how far the two crystals would react in time, or whether this interface could be grown. Other faces, endings or oxygen contents can give very different values."], "caution": "Some of these results are doubtful; see the notes after them.", "substrate": {"formula": "Bi2Te2S", "space_group": "R-3m", "lattice_lengths_A": [4.259, 4.259, 30.581], "face": "(0001)", "cells_in_the_ending": 1, "outer_planes_before_relaxing": "Te, Bi at 1.8 Å", "on_the_relaxed_bare_face": "each element's outermost atom lies at a depth of 0.0 Å for Te, 1.8 Å for Bi and 3.5 Å for S", "hse06_gap_eV": 0.14, "r2scan_rvv10_gap_without_spin_orbit_coupling_eV": 0.61, "spin_orbit_coupling_included": true, "bare_ionisation_energy_eV": 5.33, "bare_electron_affinity_eV": 5.2}, "film": {"formula": "TaP", "space_group": "I4_1md", "lattice_lengths_A": [3.318, 3.318, 11.35], "face": "(103)", "cells_in_the_ending": 1, "outer_planes_before_relaxing": "P, TaP at 0.6 Å, Ta at 1.2 Å, P at 2.5 Å", "on_the_relaxed_bare_face": "each element's outermost atom lies at a depth of 0.0 Å for P and 0.8 Å for Ta", "note": "The lattice lengths are the unstrained crystal's, and the bare levels the strained film's.", "bare_work_function_eV": 4.99}, "fit": "5 cells of TaP(103) on 8 of Bi₂Te₂S(0001), with [35-1] along [41-50], in 125.7 Å² and 220 atoms; the film is strained by +2.7% and −2.3% in the plane and −0.2% along its normal", "values": {"electron_barrier_eV": null, "hole_barrier_eV": null, "work_of_separation_J_per_m2": 0.44, "shortest_distance_across_A": 3.06, "interface_dipole_eV": null}, "standard_errors": {"electron_barrier_eV": null, "hole_barrier_eV": null, "interface_dipole_eV": null}, "definitions": {"electron_barrier_eV": "The substrate's conduction edge less the Fermi level.", "hole_barrier_eV": "The Fermi level less the substrate's valence edge.", "work_of_separation_J_per_m2": "The energy to part the interface into two relaxed slabs, with the film still strained.", "shortest_distance_across_A": "The shortest distance between an atom of the substrate and one of the film.", "interface_dipole_eV": "How far joining raises the film's levels against the substrate's, from where a common vacuum level puts them.", "standard_errors": "Rough allowances for tied endings, a field in a slab, charge in r²SCAN's bands or a semimetal's gap on the k-mesh. They aren't statistical, and leave out the method's own error."}, "search": ["the learned potential PET-MAD, with D3's dispersion, relaxed 32 placings, and has a work of separation of 0.57 J/m² for this one", "Bi₂Te₂S ends, before relaxing and in one cell of its face, in Te, Bi at 1.8 Å", "TaP ends, before relaxing and in one cell of its face, in P, TaP at 0.6 Å, Ta at 1.2 Å, P at 2.5 Å"], "other_endings": [], "bonding": "shortest distance across 3.06 Å (Ta–Te, the film's atom first); contacts within 1.17 times their covalent radii and 0.7 Å of both atoms' shortest: Ta–Te 3.2 per nm² at 3.06–3.17 Å", "structure": {"cell_A": [[-2.13, 11.066, 0.0], [-10.648, -3.689, 0.0], [0.0, 0.0, 53.76]], "symbols": "Te Bi S Bi Te Te Bi S Bi Te Te Bi S Bi Te Te Bi S Bi Te Te Bi S Bi Te Te Bi S Bi Te Te Bi S Bi Te Te Bi S Bi Te Te Bi S Bi Te Te Bi S Bi Te Te Bi S Bi Te Te Bi S Bi Te Te Bi S Bi Te Te Bi S Bi Te Te Bi S Bi Te Te Bi S Bi Te Te Bi S Bi Te Te Bi S Bi Te Te Bi S Bi Te Te Bi S Bi Te Te Bi S Bi Te Te Bi S Bi Te Te Bi S Bi Te Te Bi S Bi Te Ta Ta P P Ta Ta P P Ta Ta P P Ta Ta P P Ta Ta P P Ta Ta P P Ta Ta P P Ta Ta P P Ta Ta P P Ta Ta P P Ta Ta P P Ta Ta P P Ta Ta P P Ta Ta P P Ta Ta P P Ta Ta P P Ta Ta P P Ta Ta P P Ta Ta P P Ta Ta P P Ta Ta P P Ta Ta P P Ta Ta P P Ta Ta P P Ta Ta P P", "substrate_atoms": 120, "positions_from_the_learned_potential_A": [[-6.38, 3.69, 6.53], [-6.38, 1.24, 8.3], [-8.51, 2.46, 10.04], [-6.39, 3.69, 11.76], [-6.39, 1.23, 13.54], [-8.52, 2.46, 16.72], [-8.52, 0.0, 18.5], [-6.39, 1.23, 20.23], [-8.52, 2.46, 21.96], [-8.52, 0.0, 23.74], [-6.39, 1.23, 26.92], [-8.52, 2.46, 28.69], [-8.53, 0.02, 30.39], [-6.36, 1.25, 32.11], [-8.48, 2.52, 33.95], [-8.51, 7.38, 6.53], [-8.51, 4.92, 8.3], [-10.64, 6.15, 10.04], [-8.52, 7.38, 11.76], [-8.52, 4.92, 13.54], [-10.65, 6.15, 16.72], [-10.65, 3.69, 18.5], [-8.52, 4.92, 20.23], [-10.65, 6.15, 21.96], [-10.65, 3.69, 23.74], [-8.52, 4.92, 26.92], [-10.65, 6.15, 28.69], [-10.67, 3.68, 30.43], [-8.57, 4.94, 32.11], [-10.68, 6.17, 33.82], [-2.12, 3.69, 6.53], [-2.12, 1.24, 8.3], [-4.25, 2.46, 10.04], [-2.13, 3.69, 11.76], [-2.13, 1.23, 13.54], [-4.26, 2.46, 16.72], [-4.26, 0.0, 18.5], [-2.13, 1.23, 20.23], [-4.26, 2.46, 21.96], [-4.26, 0.0, 23.74], [-2.13, 1.23, 26.92], [-4.26, 2.46, 28.69], [-4.18, 0.03, 30.55], [-2.15, 1.24, 32.24], [-4.3, 2.48, 33.94], [-4.25, 7.38, 6.53], [-4.25, 4.92, 8.3], [-6.38, 6.15, 10.04], [-4.26, 7.38, 11.76], [-4.26, 4.92, 13.54], [-6.39, 6.15, 16.72], [-6.39, 3.69, 18.5], [-4.26, 4.92, 20.23], [-6.39, 6.15, 21.96], [-6.39, 3.69, 23.74], [-4.26, 4.92, 26.92], [-6.39, 6.15, 28.69], [-6.4, 3.69, 30.37], [-4.27, 4.87, 32.11], [-6.43, 6.09, 33.94], [-4.25, 0.0, 6.53], [-6.38, 8.61, 8.3], [-6.38, -1.23, 10.04], [-4.26, -0.0, 11.76], [-6.39, 8.61, 13.54], [-6.39, -1.23, 16.72], [-8.52, 7.38, 18.5], [-6.39, 8.61, 20.23], [-6.39, -1.23, 21.96], [-8.52, 7.38, 23.74], [-6.39, 8.61, 26.92], [-6.39, -1.23, 28.69], [-8.53, 7.39, 30.42], [-6.4, 8.61, 32.17], [-6.39, -1.19, 33.87], [-8.51, 0.0, 6.53], [-8.51, -2.45, 8.3], [-10.64, -1.23, 10.04], [-8.52, -0.0, 11.76], [-8.52, -2.46, 13.54], [-10.65, -1.23, 16.72], [-10.65, -3.69, 18.5], [-8.52, -2.46, 20.23], [-10.65, -1.23, 21.96], [-10.65, -3.69, 23.74], [-8.52, -2.46, 26.92], [-10.65, -1.23, 28.69], [-0.04, 0.02, 30.43], [-8.51, -2.41, 32.09], [-10.52, -1.16, 34.06], [-10.64, 3.69, 6.53], [-10.64, 1.24, 8.3], [-2.12, 6.15, 10.04], [-10.65, 3.69, 11.76], [-10.65, 1.23, 13.54], [-2.13, 6.15, 16.72], [-2.13, 3.69, 18.5], [-10.65, 1.23, 20.23], [-2.13, 6.15, 21.96], [-2.13, 3.69, 23.74], [-10.65, 1.23, 26.92], [-2.13, 6.15, 28.69], [-2.12, 3.61, 30.55], [-10.66, 1.23, 32.17], [-2.17, 6.12, 33.87], [-10.64, -3.69, 6.53], [-2.12, 8.61, 8.3], [-4.25, 9.84, 10.04], [-2.13, 11.07, 11.76], [-2.13, 8.61, 13.54], [-4.26, 9.84, 16.72], [-4.26, 7.38, 18.5], [-2.13, 8.61, 20.23], [-4.26, 9.84, 21.96], [-4.26, 7.38, 23.74], [-2.13, 8.61, 26.92], [-4.26, 9.84, 28.69], [-4.28, 7.36, 30.39], [-2.17, 8.56, 32.1], [-4.26, 9.69, 34.06], [-7.78, 8.46, 47.06], [-4.99, 6.85, 46.68], [-10.2, 7.89, 47.23], [-7.28, 6.21, 46.26], [-7.42, -1.58, 45.12], [-6.86, 7.93, 44.37], [-4.67, 6.66, 44.32], [-9.26, 7.35, 43.73], [-5.89, 5.41, 42.5], [-6.59, -2.06, 41.88], [-6.56, 7.75, 41.87], [-3.85, 6.19, 41.23], [-7.75, 6.48, 40.02], [-5.06, 4.92, 39.38], [-8.43, 8.83, 39.4], [-5.71, 7.27, 38.73], [-9.59, 7.55, 37.56], [-6.89, 5.99, 36.91], [-4.74, 4.75, 36.89], [-7.49, 8.32, 36.35], [-3.94, 0.35, 47.06], [-3.28, 9.8, 46.68], [-6.36, -0.22, 47.23], [-5.58, 9.16, 46.26], [-5.71, 1.37, 45.12], [-3.03, -0.19, 44.37], [-2.97, 9.62, 44.32], [-5.43, -0.77, 43.73], [-4.19, 8.36, 42.5], [-4.89, 0.89, 41.88], [-2.73, -0.36, 41.87], [-2.15, 9.14, 41.24], [-6.06, 9.43, 40.02], [-3.34, 7.86, 39.38], [-4.61, 0.72, 39.41], [-4.01, 10.21, 38.79], [-5.77, -0.56, 37.56], [-5.16, 8.97, 36.97], [-3.02, 7.7, 36.89], [-3.69, 0.22, 36.38], [-2.24, 3.3, 47.06], [-10.1, -2.01, 46.68], [-4.66, 2.73, 47.23], [-1.75, 1.04, 46.26], [-4.01, 4.32, 45.12], [-1.33, 2.76, 44.37], [-9.78, -2.19, 44.32], [-3.72, 2.18, 43.73], [-0.36, 0.24, 42.5], [-3.19, 3.84, 41.88], [-1.03, 2.59, 41.87], [-8.96, -2.66, 41.23], [-2.23, 1.32, 40.03], [-12.28, 7.12, 39.39], [-2.9, 3.68, 39.41], [-10.82, -1.58, 38.8], [-4.1, 2.4, 37.57], [-1.38, 0.83, 37.07], [-12.0, 6.96, 36.88], [-2.01, 3.14, 36.38], [-9.48, 5.51, 47.06], [-6.69, 3.9, 46.68], [-11.9, 4.94, 47.23], [-8.99, 3.25, 46.26], [-11.25, 6.53, 45.12], [-8.57, 4.98, 44.37], [-6.37, 3.71, 44.32], [-10.96, 4.4, 43.73], [-7.6, 2.46, 42.5], [-10.43, 6.06, 41.88], [-8.27, 4.8, 41.87], [-5.56, 3.24, 41.23], [-9.46, 3.53, 40.02], [-6.76, 1.97, 39.38], [-10.13, 5.88, 39.4], [-7.42, 4.32, 38.72], [-11.31, 4.58, 37.56], [-8.61, 3.02, 36.91], [-6.46, 1.77, 36.89], [-9.21, 5.35, 36.35], [-11.18, 2.56, 47.06], [-8.39, 0.94, 46.68], [-2.96, 5.68, 47.23], [-10.69, 0.3, 46.26], [-2.31, 7.27, 45.12], [-10.27, 2.03, 44.37], [-8.08, 0.76, 44.32], [-2.02, 5.13, 43.73], [-9.3, -0.5, 42.5], [-1.48, 6.79, 41.88], [-9.97, 1.85, 41.87], [-7.26, 0.29, 41.23], [-11.17, 0.58, 40.02], [-8.45, -0.99, 39.38], [-11.84, 2.93, 39.4], [-9.12, 1.36, 38.73], [-2.38, 5.33, 37.56], [-10.33, 0.03, 36.97], [-8.15, -1.18, 36.89], [-10.93, 2.38, 36.35]], "relaxed_positions_A": [[-6.38, 3.69, 6.53], [-6.38, 1.24, 8.3], [-8.51, 2.46, 10.04], [-6.39, 3.69, 11.76], [-6.39, 1.23, 13.54], [-8.52, 2.46, 16.72], [-8.52, 0.0, 18.5], [-6.39, 1.23, 20.23], [-8.52, 2.46, 21.96], [-8.52, 0.0, 23.74], [-6.39, 1.23, 26.92], [-8.52, 2.46, 28.69], [-8.53, 0.01, 30.37], [-6.37, 1.27, 32.11], [-8.48, 2.51, 33.95], [-8.51, 7.38, 6.53], [-8.51, 4.92, 8.3], [-10.64, 6.15, 10.04], [-8.52, 7.38, 11.76], [-8.52, 4.92, 13.54], [-10.65, 6.15, 16.72], [-10.65, 3.69, 18.5], [-8.52, 4.92, 20.23], [-10.65, 6.15, 21.96], [-10.65, 3.69, 23.74], [-8.52, 4.92, 26.92], [-10.65, 6.15, 28.69], [-10.66, 3.64, 30.42], [-8.56, 4.94, 32.11], [-10.67, 6.16, 33.83], [-2.12, 3.69, 6.53], [-2.12, 1.24, 8.3], [-4.25, 2.46, 10.04], [-2.13, 3.69, 11.76], [-2.13, 1.23, 13.54], [-4.26, 2.46, 16.72], [-4.26, 0.0, 18.5], [-2.13, 1.23, 20.23], [-4.26, 2.46, 21.96], [-4.26, 0.0, 23.74], [-2.13, 1.23, 26.92], [-4.26, 2.46, 28.69], [-4.15, 0.04, 30.55], [-2.16, 1.25, 32.27], [-4.32, 2.5, 33.93], [-4.25, 7.38, 6.53], [-4.25, 4.92, 8.3], [-6.38, 6.15, 10.04], [-4.26, 7.38, 11.76], [-4.26, 4.92, 13.54], [-6.39, 6.15, 16.72], [-6.39, 3.69, 18.5], [-4.26, 4.92, 20.23], [-6.39, 6.15, 21.96], [-6.39, 3.69, 23.74], [-4.26, 4.92, 26.92], [-6.39, 6.15, 28.69], [-6.4, 3.69, 30.33], [-4.28, 4.89, 32.11], [-6.42, 6.1, 33.94], [-4.25, 0.0, 6.53], [-6.38, 8.61, 8.3], [-6.38, -1.23, 10.04], [-4.26, 0.0, 11.76], [-6.39, 8.61, 13.54], [-6.39, -1.23, 16.72], [-8.52, 7.38, 18.5], [-6.39, 8.61, 20.23], [-6.39, -1.23, 21.96], [-8.52, 7.38, 23.74], [-6.39, 8.61, 26.92], [-6.39, -1.23, 28.69], [-8.5, 7.41, 30.41], [-6.4, 8.63, 32.18], [-6.38, -1.17, 33.88], [-8.51, 0.0, 6.53], [-8.51, -2.45, 8.3], [-10.64, -1.23, 10.04], [-8.52, 0.0, 11.76], [-8.52, -2.46, 13.54], [-10.65, -1.23, 16.72], [-10.65, -3.69, 18.5], [-8.52, -2.46, 20.23], [-10.65, -1.23, 21.96], [-10.65, -3.69, 23.74], [-8.52, -2.46, 26.92], [-10.65, -1.23, 28.69], [-0.03, 0.02, 30.42], [-8.52, -2.4, 32.11], [-10.52, -1.21, 34.1], [-10.64, 3.69, 6.53], [-10.64, 1.24, 8.3], [-2.12, 6.15, 10.04], [-10.65, 3.69, 11.76], [-10.65, 1.23, 13.54], [-2.13, 6.15, 16.72], [-2.13, 3.69, 18.5], [-10.65, 1.23, 20.23], [-2.13, 6.15, 21.96], [-2.13, 3.69, 23.74], [-10.65, 1.23, 26.92], [-2.13, 6.15, 28.69], [-2.11, 3.58, 30.55], [-10.67, 1.22, 32.19], [-2.18, 6.11, 33.88], [-10.64, -3.69, 6.53], [-2.12, 8.61, 8.3], [-4.25, 9.84, 10.04], [-2.13, 11.07, 11.76], [-2.13, 8.61, 13.54], [-4.26, 9.84, 16.72], [-4.26, 7.38, 18.5], [-2.13, 8.61, 20.23], [-4.26, 9.84, 21.96], [-4.26, 7.38, 23.74], [-2.13, 8.61, 26.92], [-4.26, 9.84, 28.69], [-4.27, 7.38, 30.36], [-2.18, 8.57, 32.11], [-4.22, 9.71, 34.08], [-7.78, 8.46, 47.11], [-4.99, 6.85, 46.73], [-10.2, 7.89, 47.29], [-7.29, 6.21, 46.31], [-7.42, -1.58, 45.18], [-6.87, 7.93, 44.42], [-4.67, 6.67, 44.37], [-9.26, 7.35, 43.79], [-5.9, 5.41, 42.56], [-6.6, -2.06, 41.93], [-6.57, 7.75, 41.93], [-3.85, 6.19, 41.3], [-7.74, 6.47, 40.06], [-5.04, 4.91, 39.44], [-8.42, 8.83, 39.44], [-5.71, 7.27, 38.79], [-9.6, 7.56, 37.6], [-6.9, 6.0, 36.97], [-4.75, 4.75, 36.93], [-7.47, 8.32, 36.39], [-3.95, 0.35, 47.11], [-3.29, 9.8, 46.73], [-6.37, -0.22, 47.29], [-5.58, 9.16, 46.31], [-5.72, 1.37, 45.18], [-3.03, -0.18, 44.42], [-2.97, 9.62, 44.37], [-5.43, -0.76, 43.79], [-4.19, 8.36, 42.56], [-4.89, 0.89, 41.93], [-2.73, -0.36, 41.93], [-2.15, 9.15, 41.29], [-6.04, 9.42, 40.06], [-3.33, 7.86, 39.44], [-4.6, 0.72, 39.45], [-4.0, 10.22, 38.82], [-5.77, -0.54, 37.61], [-5.18, 8.98, 37.0], [-3.04, 7.68, 36.93], [-3.7, 0.23, 36.38], [-2.24, 3.3, 47.11], [-10.1, -2.0, 46.73], [-4.66, 2.73, 47.29], [-1.75, 1.04, 46.31], [-4.01, 4.32, 45.18], [-1.33, 2.77, 44.42], [-9.78, -2.18, 44.37], [-3.73, 2.19, 43.79], [-0.36, 0.24, 42.56], [-3.19, 3.84, 41.93], [-1.03, 2.59, 41.93], [-8.96, -2.66, 41.29], [-2.21, 1.31, 40.07], [-12.27, 7.12, 39.43], [-2.89, 3.67, 39.45], [-10.82, -1.59, 38.83], [-4.1, 2.4, 37.62], [-1.38, 0.83, 37.05], [-11.99, 6.96, 36.91], [-2.03, 3.14, 36.37], [-9.48, 5.51, 47.11], [-6.69, 3.9, 46.73], [-11.9, 4.94, 47.29], [-8.99, 3.26, 46.31], [-11.25, 6.53, 45.18], [-8.57, 4.98, 44.42], [-6.38, 3.72, 44.37], [-10.97, 4.4, 43.79], [-7.6, 2.46, 42.56], [-10.43, 6.06, 41.93], [-8.27, 4.8, 41.93], [-5.56, 3.24, 41.3], [-9.45, 3.52, 40.06], [-6.75, 1.96, 39.44], [-10.13, 5.88, 39.43], [-7.41, 4.31, 38.79], [-11.32, 4.58, 37.6], [-8.62, 3.03, 36.97], [-6.46, 1.79, 36.93], [-9.2, 5.34, 36.4], [-11.19, 2.56, 47.11], [-8.4, 0.95, 46.73], [-2.96, 5.68, 47.29], [-10.69, 0.31, 46.31], [-2.31, 7.27, 45.18], [-10.27, 2.03, 44.42], [-8.08, 0.77, 44.37], [-2.02, 5.14, 43.79], [-9.3, -0.49, 42.56], [-1.49, 6.8, 41.93], [-9.97, 1.85, 41.93], [-7.26, 0.29, 41.3], [-11.15, 0.57, 40.06], [-8.44, -0.99, 39.44], [-11.83, 2.93, 39.44], [-9.12, 1.36, 38.79], [-2.39, 5.32, 37.61], [-10.34, 0.04, 37.0], [-8.14, -1.16, 36.93], [-10.92, 2.36, 36.39]], "largest_force_eV_per_A": 0.016}, "notes_on_the_results": {"warnings": ["Spin–orbit coupling may close or invert Bi₂Te₂S's gap, so its edges may be out by a few tenths of an eV.", "The Fermi level has reached r²SCAN's own conduction band, whose carriers hold it back, so the barriers are less sure. The edges are read just behind the relaxed atoms.", "TaP has few states at its Fermi level, which its faces, strain or doping can therefore move, and it's calculated without spin–orbit coupling.", "The comparison with measurements had no search of the whole zone, and took every spin–orbit shift from r²SCAN, so it doesn't test how the edges of Bi₂Te₂S are found here."], "why_null": "Values of electron_barrier_eV, hole_barrier_eV and interface_dipole_eV that aren't known to be sound are left out."}, "run_times": ["structure search with the learned potential PET-MAD and D3 (220 atoms): 249 s on 16 vCPUs (AMD EPYC).", "r²SCAN+rVV10 potentials and edges of a bulk crystal in our DFT code (5 atoms): 14 s on 16 vCPUs (AMD EPYC).", "HSE06 band edges of a bulk crystal in our DFT code (5 atoms): 16 s on 16 vCPUs (AMD EPYC).", "r²SCAN+rVV10 relaxation of a slab in our DFT code, 3 runs (100 to 220 atoms): 186 to 981 s each on 16 vCPUs (Intel Xeon).", "r²SCAN+rVV10 single point of a slab in our DFT code, 2 runs (120 to 220 atoms): 235 to 719 s each on 60 vCPUs (Intel Xeon).", "r²SCAN+rVV10 single point of a slab in our DFT code (100 atoms): 172 s on 16 vCPUs (Intel Xeon).", "HSE06 band edges of Bi₂Te₂S, at listed points and over the zone, in our DFT code (5 atoms): 21 s on 16 vCPUs (Intel Xeon).", "HSE06 band edges of Bi₂Te₂S over the zone, without and with spin–orbit coupling, each started from r²SCAN, in our DFT code (5 atoms): 418 s on 16 vCPUs (Intel Xeon)."]}